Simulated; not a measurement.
{"formula": "BaPt2Sb2", "space_group": "P4/nmm", "property": "plasma frequency and Fermi velocity", "method": {"name": "r²SCAN", "program": "The DFT code and BoltzTraP2 26.3.1", "known_error": "In our tests on 28 metals, its plasma frequencies missed the measured ones by 13% in the median and were mostly too high, most of all in the magnets Fe and FeSn, at 1.7 and 2.6 times the measured."}, "notes": ["BoltzTraP2 interpolated the bands from 3600 irreducible k-points. The sums over the Fermi surface are at 300 K, without spin–orbit coupling. The plasma frequency is Drude's, unscreened. All electrons are taken to have one mean free path λ, which isn't calculated. Correlations that make electrons heavier are left out."], "structure": {"origin_choice": 2, "cell": {"a": 4.797, "c": 10.578}, "sites": [["Ba", "2c", 0.25, 0.25, 0.2446], ["Pt", "2a", 0.75, 0.25, 0], ["Pt", "2c", 0.25, 0.25, 0.6188], ["Sb", "2b", 0.75, 0.25, 0.5], ["Sb", "2c", 0.25, 0.25, 0.8772]], "relaxed_in": "r²SCAN", "starting_structure": "a guess, made by putting other elements into another crystal's structure, and relaxing or resizing it with learned potentials"}, "values": {"plasma_frequency_eV": 4.2, "rms_fermi_velocity_1e5_m_per_s": 5.5, "resistivity_times_mean_free_path_1e-16_ohm_m2": 16.9, "lowest_plasma_frequency_eV": 2.31, "highest_plasma_frequency_eV": 4.88, "resistivity_times_mean_free_path_along_best_axis_1e-16_ohm_m2": 12.6, "resistivity_times_mean_free_path_along_worst_axis_1e-16_ohm_m2": 52.5}, "ground_state": {"method": "r²SCAN", "program": "dft", "energy_above_hull_meV_per_atom": 8, "magnetic_order": "none"}, "notes_on_the_results": {"notes": ["The plasma frequency is 4.88 eV in the ab plane and 2.31 along c, with a root mean square of 4.20. On their own k-mesh, these sums have 0.54 states per eV and atom at the Fermi level.", "The resistivity times λ is 12.6 × 10⁻¹⁶ Ω m² in the ab plane and 52.5 along c, with a harmonic mean of 16.9.", "The remaining notes are on the crystal's structure and ground state.", "The crystal lies 8 meV per atom above another structure of this formula, one from our own calculations in space group C2/m."]}, "run_times": {"this_property": ["r²SCAN single point with band energies (10 atoms, 192 k-points, bands at 40 k-points): 21 s on 4 vCPUs (AMD EPYC).", "r²SCAN single point with band energies, 13 runs (10 atoms, 192 k-points): from 12 s (bands at 228 k-points) to 40 s (bands at 1,200 k-points) on 16 vCPUs (AMD EPYC), summing to 5.2 min.", "BoltzTraP2, band interpolation and Boltzmann transport, 5 runs (10 atoms, 5 bands): from 3 s (40 irreducible k-points) to 16 s (1,365 irreducible k-points) on 4 vCPUs (Intel Xeon), summing to 38 s.", "BoltzTraP2, band interpolation and Boltzmann transport (10 atoms, 5 bands, 3,600 irreducible k-points): 64 s on 32 vCPUs (AMD EPYC).", "Together these used 2.0 vCPU-hours."]}}